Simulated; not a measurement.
{"series": "Thermal ALD from IrF6 and Si2H6", "what_changes": "the film or its face", "about": "These values are gathered from the members' own records, and the series may have further members that aren't given here. A pair of members is compared in the methods that have both. The methods disagree on it if two put it in opposite orders, each by more than any stated margin, and it's otherwise too close to tell if one is within that margin. Signs are counted likewise. A percentage is null where the mean size is within the margin. Agreement between methods doesn't show that they're right.", "quantities": [{"quantity": "the lowest temperature at which the film grows, limited or not, in K", "methods_and_checks": ["Our own mean-field simulations of thermal ALD on one face of the film, every 25 °C from 50 to 650 °C, with rate constants from plane-wave DFT: rev-vdW-DF2's structures and vibrations, and each functional's single points. Doses are 10 Pa of the precursor for 2 s and 100 Pa of each co-reactant for 10 s. optB88-vdW is close kin to rev-vdW-DF2, and RPBE has no dispersion, which can give a molecule a false barrier to landing. The model has only the film's own surface and buries free carbon only where a quantity says so, so it can miss the decomposition that ends a real window. It assumes that by-products never return, so that an uphill cycle can run, that a dose of Si or B limits itself, and that just one layer of a compound film can react in a cycle, and mixes freely. It also assumes that H and a co-reactant's own species don't crowd the precursor's, though in DFT's layers they do. Many windows rest on that, so a note gives rev-vdW-DF2's value with shared crowding where it differs. Each cycle has its own list of steps, whose choice can change a carbon-bearing precursor's growth hundreds of times, and decide whether there is any. A full layer can jam, since a step's products need their whole size in it, which can give a false lack of growth. Growth can be very sensitive to those sizes: making one residue 7% smaller cut one cycle's a hundredfold, and giving fragments that differ only in H their own sizes, in place of one, moved some onsets by over 200 K, in several functionals alike. Growth counts as the film's where it's near its composition, the precursor doesn't go on depositing with its residues, and no one foreign solid stays favoured, with over one atom a nm² of its foreign elements on the face, through all the doses (in unlimited growth, the precursor's) of the last cycle, or of most of the last ones where they swing. One usually is after some dose, so a real film may be impure. Growth doesn't count as self-limited where a longer dose of the precursor, or of a co-reactant with Al or Zn, was found to raise the deposit steeply, to several layers. All four functionals put every checked deposition from a halide, a carbonyl or RuO4 too far uphill, by about half of its enthalpy's mean size, so a lack of growth, or etching, may be false even where they agree. This model missed our pass mark against published processes (70% of each outcome right, and temperatures within 50 K, better than guessing their median and 75% in order). So did an earlier version, whose cases guided its changes. It ran at its own doses, on flat faces, and is fitted to no case, but wasn't built blind to any. Growth counted, self-limited or not, at any temperature that the paper tried, unless one foreign solid stayed favoured. The figures are rev-vdW-DF2's. Its new cases are too few for a pass. Of 6 processes that grew the metal, it grew it in 3, but all of those are just old cases with one more dose. In 6 that grew an oxide or a nitride, it grew no metal, but nothing else either. For 7 precursors, its temperatures of decomposition were a mean 219 K from the published ones (42% of the absolute temperature; +162 K with its sign), or 120 K (23%; +40 K) if their carbon can become graphite, against 85 K for guessing their median. Many of the published ones are only upper bounds, and one is disputed. On the old cases, which are no test of the changes, it grew the metal in 19 of the 24 that did (RPBE in 4, and rev-vdW-DF2 in 2 if every adsorbate crowds every other), and wrongly in 3 of the 11 that didn't. It was off by 78 K (16%; +58 K) in 18 lowest reported temperatures of growth, against 47 K for guessing, and by 267 K (50%; +255 K) in 8 of decomposition, or 126 K (24%; +37 K) with graphite, against 86 K. Temperatures outside 50 to 650 °C count as those ends, and without graphite 9 of the 15 precursors didn't decompose below 650 °C. Most of the processes that grew the metal burn the ligands of Ru, Rh or Ir, and none confirms the model's growth from a chloride, or of a silicide or an aluminide. The model also missed our pass mark on published processes for Co, Cu, Ni, Pt, W and four nitrides, with no silicide or aluminide among them. They were listed beforehand, but the model was then changed after runs on closely related cycles, and a few weren't calculated. In rev-vdW-DF2 it grew the metal in 13 of 15 that did (7 if every adsorbate crowds every other, and 4 in RPBE), though two of those were only a Cu precursor's own decomposition. The count stayed at 13 until more of nitrogen's steps were added, which made it 14, but that came after these results had been seen, so the gain is no test. It grew the metal in just 2 of 12 more that had been set aside as poorer tests. It grew a conducting nitride in 2 of 10 that did, and only from 450 °C. Of 28 that gave an oxide, another nitride or nothing, it wrongly grew the conductor in 11 (4 with that crowding), and nothing in 14. With O₂ or O₃ as the only co-reactant, all 12 processes of Co, Cu, Ni and W really gave oxides, but it gave the metal in 7. It was off by a mean 122 K (23% of the absolute temperature; +89 K with its sign) in 11 lowest reported temperatures of growth, most of all on the nitrides, against 79 K for guessing their median. In 11 temperatures of decomposition, many only bounds and none on Cu or Ni, it was off by 264 K (51%; +264 K), or 135 K (26%; +84 K) with graphite, against 66 K. Those figures count as 650 °C the 2 that didn't grow below that, and the 7 that didn't decompose (1 with graphite)."], "members": [{"member": "Ir(100)", "note": "With shared crowding, none. At 350 °C rev-vdW-DF2 favours solid IrF3 after IrF6, by 0.03 eV an atom; and Ir3Si4 after Si2H6, by 1.09 eV an atom. The model keeps such atoms on top, for another dose to remove, so a real film may be less pure, or that solid. Up to 400 °C the film is etched as IrF4 in only some functionals (350 °C in optB88-vdW; 300 to 400 °C in RPBE), so that may be their error.", "rev-vdW-DF2": 573.0, "r²SCAN+rVV10": 623.0, "optB88-vdW": 448.0, "RPBE": 523.0}, {"member": "Ir(111)", "note": "With shared crowding, none. At 375 °C rev-vdW-DF2 favours solid Ir3Si4 after Si2H6, by 1.08 eV an atom. The model keeps such atoms on top, for another dose to remove, so a real film may be less pure, or that solid. Up to 400 °C the film is etched as IrF4 in only some functionals (350 to 400 °C in RPBE), so that may be their error. Near or below the simulated amounts of SiF*, DFT's layers rebuild the face or react, so their saturation is unsure, and a real face may go on reacting.", "rev-vdW-DF2": 598.0, "r²SCAN+rVV10": 673.0, "optB88-vdW": 598.0, "RPBE": 598.0}, {"member": "Ir(211)", "note": "None up to 923 K in RPBE. Perhaps lower in rev-vdW-DF2, r²SCAN+rVV10 and optB88-vdW. With shared crowding, none. At 125 °C rev-vdW-DF2 favours solid Ir3Si4 after Si2H6, by 1.07 eV an atom. The model keeps such atoms on top, for another dose to remove, so a real film may be less pure, or that solid. In the model all sites are alike, and each fragment and top has the best place that was found, so on this face every site can act as the step's edge, and the terraces have no paths of their own. IrF4 leaves as fast as its vapour pressure in the model allows at 50 to 75 °C in r²SCAN+rVV10; 50 °C in optB88-vdW. That rate is an upper bound, and the pressure can be several powers of ten off, so any etching, onset or end of growth there is unsure.", "rev-vdW-DF2": 323.0, "r²SCAN+rVV10": 323.0, "optB88-vdW": 323.0}, {"member": "IrSi(011)", "note": "None up to 923 K in r²SCAN+rVV10 and optB88-vdW. Perhaps lower in rev-vdW-DF2. With shared crowding, none. At 250 °C in RPBE the deposit's ratio of Si to Ir is over an eighth off 1, so some or all of it is another silicide or the metal, though it counts as IrSi. IrF4 leaves as fast as its vapour pressure in the model allows at 50 to 75 °C in r²SCAN+rVV10; 50 to 75 °C in optB88-vdW. That rate is an upper bound, and the pressure can be several powers of ten off, so any etching, onset or end of growth there is unsure. In rev-vdW-DF2 at 50 to 400 °C a dose converts or removes nearly all of the main solid in the one layer within reach, so with a deeper reach it might go on. Near or below the simulated amounts of F*, DFT's layers rebuild the face or react, so their saturation is unsure, and a real face may go on reacting.", "rev-vdW-DF2": 323.0, "RPBE": 498.0}], "agreement": {"margin": 25.0, "all methods but RPBE": {"on_each_member's_sign": {"agree": 3, "disagree": 0}, "on_each_pair's_order": {"agree": 2, "disagree": 0, "too_close_to_tell": 1}}, "all methods": {"on_each_member's_sign": {"agree": 4, "disagree": 0}, "on_each_pair's_order": {"agree": 3, "disagree": 0, "too_close_to_tell": 2}}, "r²SCAN+rVV10 against rev-vdW-DF2": {"on_each_member's_sign": {"agree": 3, "disagree": 0}, "on_each_pair's_order": {"agree": 2, "disagree": 0, "too_close_to_tell": 1}, "mean_difference": 41.7, "mean_absolute_difference_as_percent_of_the_mean_size": 8.4, "mean_absolute_difference_in_changes_between_members_as_percent_of_their_mean_size": 27.3}, "optB88-vdW against rev-vdW-DF2": {"on_each_member's_sign": {"agree": 3, "disagree": 0}, "on_each_pair's_order": {"agree": 2, "disagree": 0, "too_close_to_tell": 1}, "mean_difference": -41.7, "mean_absolute_difference_as_percent_of_the_mean_size": 8.4, "mean_absolute_difference_in_changes_between_members_as_percent_of_their_mean_size": 45.5}, "RPBE against rev-vdW-DF2": {"on_each_member's_sign": {"agree": 3, "disagree": 0}, "on_each_pair's_order": {"agree": 1, "disagree": 0, "too_close_to_tell": 2}, "mean_difference": 41.7, "mean_absolute_difference_as_percent_of_the_mean_size": 15.1, "mean_absolute_difference_in_changes_between_members_as_percent_of_their_mean_size": 81.8}}}, {"quantity": "the width of the film's window of self-limited growth up to 400 °C, in K (25 for each temperature in it)", "methods_and_checks": ["Our own mean-field simulations of thermal ALD on one face of the film, every 25 °C from 50 to 650 °C, with rate constants from plane-wave DFT: rev-vdW-DF2's structures and vibrations, and each functional's single points. Doses are 10 Pa of the precursor for 2 s and 100 Pa of each co-reactant for 10 s. optB88-vdW is close kin to rev-vdW-DF2, and RPBE has no dispersion, which can give a molecule a false barrier to landing. The model has only the film's own surface and buries free carbon only where a quantity says so, so it can miss the decomposition that ends a real window. It assumes that by-products never return, so that an uphill cycle can run, that a dose of Si or B limits itself, and that just one layer of a compound film can react in a cycle, and mixes freely. It also assumes that H and a co-reactant's own species don't crowd the precursor's, though in DFT's layers they do. Many windows rest on that, so a note gives rev-vdW-DF2's value with shared crowding where it differs. Each cycle has its own list of steps, whose choice can change a carbon-bearing precursor's growth hundreds of times, and decide whether there is any. A full layer can jam, since a step's products need their whole size in it, which can give a false lack of growth. Growth can be very sensitive to those sizes: making one residue 7% smaller cut one cycle's a hundredfold, and giving fragments that differ only in H their own sizes, in place of one, moved some onsets by over 200 K, in several functionals alike. Growth counts as the film's where it's near its composition, the precursor doesn't go on depositing with its residues, and no one foreign solid stays favoured, with over one atom a nm² of its foreign elements on the face, through all the doses (in unlimited growth, the precursor's) of the last cycle, or of most of the last ones where they swing. One usually is after some dose, so a real film may be impure. Growth doesn't count as self-limited where a longer dose of the precursor, or of a co-reactant with Al or Zn, was found to raise the deposit steeply, to several layers. All four functionals put every checked deposition from a halide, a carbonyl or RuO4 too far uphill, by about half of its enthalpy's mean size, so a lack of growth, or etching, may be false even where they agree. This model missed our pass mark against published processes (70% of each outcome right, and temperatures within 50 K, better than guessing their median and 75% in order). So did an earlier version, whose cases guided its changes. It ran at its own doses, on flat faces, and is fitted to no case, but wasn't built blind to any. Growth counted, self-limited or not, at any temperature that the paper tried, unless one foreign solid stayed favoured. The figures are rev-vdW-DF2's. Its new cases are too few for a pass. Of 6 processes that grew the metal, it grew it in 3, but all of those are just old cases with one more dose. In 6 that grew an oxide or a nitride, it grew no metal, but nothing else either. For 7 precursors, its temperatures of decomposition were a mean 219 K from the published ones (42% of the absolute temperature; +162 K with its sign), or 120 K (23%; +40 K) if their carbon can become graphite, against 85 K for guessing their median. Many of the published ones are only upper bounds, and one is disputed. On the old cases, which are no test of the changes, it grew the metal in 19 of the 24 that did (RPBE in 4, and rev-vdW-DF2 in 2 if every adsorbate crowds every other), and wrongly in 3 of the 11 that didn't. It was off by 78 K (16%; +58 K) in 18 lowest reported temperatures of growth, against 47 K for guessing, and by 267 K (50%; +255 K) in 8 of decomposition, or 126 K (24%; +37 K) with graphite, against 86 K. Temperatures outside 50 to 650 °C count as those ends, and without graphite 9 of the 15 precursors didn't decompose below 650 °C. Most of the processes that grew the metal burn the ligands of Ru, Rh or Ir, and none confirms the model's growth from a chloride, or of a silicide or an aluminide. The model also missed our pass mark on published processes for Co, Cu, Ni, Pt, W and four nitrides, with no silicide or aluminide among them. They were listed beforehand, but the model was then changed after runs on closely related cycles, and a few weren't calculated. In rev-vdW-DF2 it grew the metal in 13 of 15 that did (7 if every adsorbate crowds every other, and 4 in RPBE), though two of those were only a Cu precursor's own decomposition. The count stayed at 13 until more of nitrogen's steps were added, which made it 14, but that came after these results had been seen, so the gain is no test. It grew the metal in just 2 of 12 more that had been set aside as poorer tests. It grew a conducting nitride in 2 of 10 that did, and only from 450 °C. Of 28 that gave an oxide, another nitride or nothing, it wrongly grew the conductor in 11 (4 with that crowding), and nothing in 14. With O₂ or O₃ as the only co-reactant, all 12 processes of Co, Cu, Ni and W really gave oxides, but it gave the metal in 7. It was off by a mean 122 K (23% of the absolute temperature; +89 K with its sign) in 11 lowest reported temperatures of growth, most of all on the nitrides, against 79 K for guessing their median. In 11 temperatures of decomposition, many only bounds and none on Cu or Ni, it was off by 264 K (51%; +264 K), or 135 K (26%; +84 K) with graphite, against 66 K. Those figures count as 650 °C the 2 that didn't grow below that, and the 7 that didn't decompose (1 with graphite)."], "members": [{"member": "Ir(100)", "note": "With shared crowding, 0 K. At 350 °C rev-vdW-DF2 favours solid IrF3 after IrF6, by 0.03 eV an atom; and Ir3Si4 after Si2H6, by 1.09 eV an atom. The model keeps such atoms on top, for another dose to remove, so a real film may be less pure, or that solid. Up to 400 °C the film is etched as IrF4 in only some functionals (350 °C in optB88-vdW; 300 to 400 °C in RPBE), so that may be their error.", "rev-vdW-DF2": 125.0, "r²SCAN+rVV10": 75.0, "optB88-vdW": 100.0, "RPBE": 50.0}, {"member": "Ir(111)", "note": "With shared crowding, 0 K. At 375 °C rev-vdW-DF2 favours solid Ir3Si4 after Si2H6, by 1.08 eV an atom. The model keeps such atoms on top, for another dose to remove, so a real film may be less pure, or that solid. Up to 400 °C the film is etched as IrF4 in only some functionals (350 to 400 °C in RPBE), so that may be their error. Near or below the simulated amounts of SiF*, DFT's layers rebuild the face or react, so their saturation is unsure, and a real face may go on reacting.", "rev-vdW-DF2": 100.0, "r²SCAN+rVV10": 25.0, "optB88-vdW": 100.0, "RPBE": 25.0}, {"member": "Ir(211)", "note": "With shared crowding, 0 K. At 125 °C rev-vdW-DF2 favours solid Ir3Si4 after Si2H6, by 1.07 eV an atom. The model keeps such atoms on top, for another dose to remove, so a real film may be less pure, or that solid. In the model all sites are alike, and each fragment and top has the best place that was found, so on this face every site can act as the step's edge, and the terraces have no paths of their own. IrF4 leaves as fast as its vapour pressure in the model allows at 50 to 75 °C in r²SCAN+rVV10; 50 °C in optB88-vdW. That rate is an upper bound, and the pressure can be several powers of ten off, so any etching, onset or end of growth there is unsure.", "rev-vdW-DF2": 150.0, "r²SCAN+rVV10": 350.0, "optB88-vdW": 175.0, "RPBE": 0.0}, {"member": "IrSi(011)", "note": "With shared crowding, 0 K. At 250 °C in RPBE the deposit's ratio of Si to Ir is over an eighth off 1, so some or all of it is another silicide or the metal, though it counts as IrSi. IrF4 leaves as fast as its vapour pressure in the model allows at 50 to 75 °C in r²SCAN+rVV10; 50 to 75 °C in optB88-vdW. That rate is an upper bound, and the pressure can be several powers of ten off, so any etching, onset or end of growth there is unsure. In rev-vdW-DF2 at 50 to 400 °C a dose converts or removes nearly all of the main solid in the one layer within reach, so with a deeper reach it might go on. Near or below the simulated amounts of F*, DFT's layers rebuild the face or react, so their saturation is unsure, and a real face may go on reacting.", "rev-vdW-DF2": 25.0, "r²SCAN+rVV10": 0.0, "optB88-vdW": 0.0, "RPBE": 50.0}], "agreement": {"margin": 25.0, "all methods but RPBE": {"on_each_member's_sign": {"agree": 2, "disagree": 0, "too_close_to_tell": 2}, "on_each_pair's_order": {"agree": 3, "disagree": 0, "too_close_to_tell": 3}}, "all methods": {"on_each_member's_sign": {"agree": 1, "disagree": 0, "too_close_to_tell": 3}, "on_each_pair's_order": {"agree": 0, "disagree": 2, "too_close_to_tell": 4}}, "r²SCAN+rVV10 against rev-vdW-DF2": {"on_each_member's_sign": {"agree": 2, "disagree": 0, "too_close_to_tell": 2}, "on_each_pair's_order": {"agree": 3, "disagree": 0, "too_close_to_tell": 3}, "mean_difference": 12.5, "mean_absolute_difference_as_percent_of_the_mean_size": 87.5, "mean_absolute_difference_in_changes_between_members_as_percent_of_their_mean_size": 212.5}, "optB88-vdW against rev-vdW-DF2": {"on_each_member's_sign": {"agree": 3, "disagree": 0, "too_close_to_tell": 1}, "on_each_pair's_order": {"agree": 4, "disagree": 0, "too_close_to_tell": 2}, "mean_difference": -6.25, "mean_absolute_difference_as_percent_of_the_mean_size": 18.8, "mean_absolute_difference_in_changes_between_members_as_percent_of_their_mean_size": 43.8}, "RPBE against rev-vdW-DF2": {"on_each_member's_sign": {"agree": 1, "disagree": 0, "too_close_to_tell": 3}, "on_each_pair's_order": {"agree": 0, "disagree": 1, "too_close_to_tell": 5}, "mean_difference": -68.8, "mean_absolute_difference_as_percent_of_the_mean_size": 81.2, "mean_absolute_difference_in_changes_between_members_as_percent_of_their_mean_size": 131.2}}}]}